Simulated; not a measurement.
{"film": "amorphous In–Ga–Zn oxide (In:Ga:Zn = 1:1:4)", "defect": "an added N₂ molecule", "series": "N₂ molecules in amorphous In–Ga–Zn oxide (In:Ga:Zn = 1:1:4), from site to site", "method": "Plane-wave PAW DFT in our DFT code, at the one k-point (¼, ¼, ¼) and at the film's own fixed lattice. r²SCAN found the structures, with the middle of a smooth cutoff at 330 eV in the searches and then at 540 eV. HSE06, DD-PBE0 and HISS are single points at those structures, at 510 eV. DD-PBE0 has 1/ε∞ = 0.272 of exact exchange, by the film's calculated ε∞, and HISS is a double range-separated hybrid. An even number of electrons was relaxed without spin, and then tested for a lower magnetic state in r²SCAN, but not in the hybrids. \"HSE06, relaxed\" is no single point, but has each structure converged again in HSE06. At each charge DFT relaxed starting structures about the site. Where a first round of those gave a form of the wanted sort, with an even number of electrons, a learned potential proposed more. The lowest form of that sort was taken, which needn't be the lowest in the cell. Where hops were searched, it then settled, step by step, into any lower minimum that it reaches with its charge kept, either over less than 0.2 eV or, if that minimum is no hop away, by a way no higher than its lowest hop. The film wasn't annealed about it. Only whole, neutral N₂ was searched. The first starts lay within about 3.5 Å of the chosen O, and were followed wherever they relaxed to. No dispersion correction was added, which would lower a molecule's energy in the film. Its turning and rattling are treated as harmonic vibrations, which is crude in a wide void. A hop moves the defect by over 1.5 Å, or changes which anions are bonded to each other. It keeps its charge all the way, and in r²SCAN has a barrier back of at least 0.15 eV. Ways on which the charge leaves for a band weren't aimed at, and don't count. A hop may only cross the void that it's in, and leaving that can take several times as much, so the lowest doesn't show how mobile it is. It starts beside its cell's widest void, so the barriers to leaving that are probably higher than those between narrower places. A hop's barrier is r²SCAN's highest saddle over the start, with no zero-point energy or correction for images. Where it has several, those within 0.1 eV of that one were tested too, and some lower ones, as where its prefactor is large. Its rate adds the waiting time over any of them that lengthens the wait by a quarter or more in some method. An untested one may still be the slowest. A rate is along that one way, and counts no time in any minimum but the start. A hop's end may fall further. A single hop may be undone, so these aren't the activation energies of diffusion. Climbing-image nudged elastic bands (NEBs) ran towards the likeliest neighbouring minima. A saddle was sought at each hump, and any that converged was relaxed down both sides, until saddles, or NEBs with no hump, joined the two ends, or a few rounds had run. The lowest hops found are given, with each sort of end in turn. Rates are from harmonic transition-state theory with quantum modes and no thermal expansion, times Skodje and Truhlar's tunnelling factor for a parabolic barrier. A prefactor is one saddle's rate divided by exp(−barrier/kT), so it includes the zero-point energy, which the barrier leaves out. Every method's rate has r²SCAN's prefactor, in which any other mode within 15 cm⁻¹ of zero counts as 15. The modes are the whole cell's, at the lower cutoff. Structures and charges are r²SCAN's. A way that was still unjoined after a few rounds of NEBs was dropped, unless those put it under every joined hop, in which case more were run. In, Ga and Zn count as bonded to O, F or N within 2.65, 2.35 and 2.5 Å, and to Cl within 0.35 more. Two anions are bonded within 2.1 Å, or 2.3 with Cl. A metal's count of O leaves out an added O₂. Its bond to O is broken or made if it passes that length by 0.15 Å on both sides.", "film's_making": "The film is modelled by 6 cubic, periodic and stoichiometric cells of 156 atoms, with no surface and no hydrogen of their own. A learned potential cooled each from a melt, at 10 K/ps from 1,900 to 700 K, at no pressure. 2 more of this film's cells were dropped for beginning to crystallise. r²SCAN relaxed the cells to zero pressure, though a cube keeps a shear stress of about 1 GPa, and aged them: it put a vacancy (neutral, and +2) or a proton at each O, or a hydride beside each metal atom, relaxed, undid that and relaxed again, and kept any form that was over 0.04 eV lower with no O–O or metal–metal bond. A wider search can still find lower ones. A sputtered or ALD film isn't made so, and its structure may differ.", "known_errors": "At 14 sites of seven such defects in two compositions, r²SCAN's search was repeated with about twice the starts and paths. Two, of F and Cl in an O's place, found lower starts and hadn't ended. Of the others' 14 lowest barriers, eight stayed within 0.05 eV, and six fell, by 3 to 23%, so a lower hop is often missed. Converged again in cells four times as large, in r²SCAN at the lower cutoff, 13 barriers moved by 0.06 eV (root mean square; 4% of their mean), and one of them by about 20%. Another, which moves 26 atoms, didn't converge there. At the same structures, 94 r²SCAN barriers, none of them O₂'s, differed in VASP by 0.05 eV (root mean square; 4% of their mean), and the oxide ion's by 9%. Against the RPA at the same structures, 131 barriers of F, Cl, N₂ and the oxide ion differed by 8% in r²SCAN, 4% in HSE06, 5% in DD-PBE0 and 14% in HISS (root mean squares, over their mean of 1.3 eV). These defects' prefactors weren't tested, and nor was the harmonic approximation.", "lab_check": "We know of no measured barrier or rate that is surely this defect's, so these values are unchecked.", "cell": {"atoms": "In12 Ga12 Zn48 O84", "side_Å": 12.49, "film's_density_g/cm³": 5.7}, "site": "cell 1, site 92, an O that was chosen beside its cell's widest void", "charges": [{"charge": "0", "start": {"it_is": "an N₂ molecule", "bonds": ["N–N at 1.099 Å"], "its_anions": [{"atom": "N", "its_metals_(and_how_many_O_each_has)": "none", "Bader_charge_e": -0.03}, {"atom": "N", "its_metals_(and_how_many_O_each_has)": "Zn at 2.30 Å (4 O)", "Bader_charge_e": -0.08}]}, "search": "12 relaxations at neighbouring places, 8 NEBs and 3 saddles, some of which may be the same", "hops": [{"hop": "N₂ moves to another place", "its_move_Å": 5.53, "saddles_on_the_way": 1, "film's_change": {"furthest_move": "N by 5.68 Å", "move_over_0.5_Å": "2 N and 1 O"}, "saddle": {"its_unstable_mode_moves_most": "N", "bonds": ["N–N at 1.102 Å"], "its_anions": [{"atom": "N", "its_metals_(and_how_many_O_each_has)": "none", "Bader_charge_e": -0.04}, {"atom": "N", "its_metals_(and_how_many_O_each_has)": "none", "Bader_charge_e": -0.09}], "atoms_within_3.5_Å_of_the_moving_N_xyz": "N 0.00 0.00 0.00; N -0.72 0.37 -0.75; O -0.74 -2.26 0.53; Zn -1.54 1.44 1.37; Zn 0.01 -2.29 -1.21; O 1.21 1.24 -2.03; O 1.38 1.88 1.47; O -2.82 0.23 0.71; In 1.11 2.66 -0.48; Zn 2.56 -0.06 -1.61; Zn 2.60 0.45 1.75; O 1.93 -2.07 -1.49; O -0.81 3.07 0.56; O -1.11 -1.66 -2.69; In 0.78 -2.75 1.77; In -2.79 -1.90 0.57; O 2.19 -1.35 2.32", "imaginary_wavenumber_cm⁻¹": 81}, "end": {"it_is": "an N₂ molecule", "bonds": ["N–N at 1.099 Å"], "its_anions": [{"atom": "N", "its_metals_(and_how_many_O_each_has)": "Zn at 2.25 Å (4 O), Zn at 2.40 Å (4 O)", "Bader_charge_e": -0.1}, {"atom": "N", "its_metals_(and_how_many_O_each_has)": "In at 2.40 Å (5 O)", "Bader_charge_e": -0.13}]}, "end_over_the_start_eV": {"r²SCAN": 1.78, "HSE06": 1.93, "DD-PBE0": 1.94, "HISS": 2.04, "HSE06, relaxed": 1.93}, "barrier_eV": {"r²SCAN": 2.55, "HSE06": 2.49, "DD-PBE0": 2.47, "HISS": 2.43, "HSE06, relaxed": 2.5}, "barrier's_range_across_methods": {"eV": 0.12, "percent_of_their_mean": 5}, "zero-point_change_eV": 0.05, "rates": {"100 °C": {"prefactor_THz": 2.1, "log10_of_the_rate_per_second": {"r²SCAN": -22.1, "HSE06": -21.4, "DD-PBE0": -21.1, "HISS": -20.5, "HSE06, relaxed": -21.4}, "range_in_decades": 1.6}, "250 °C": {"prefactor_THz": 2.7, "log10_of_the_rate_per_second": {"r²SCAN": -12.1, "HSE06": -11.6, "DD-PBE0": -11.4, "HISS": -11.0, "HSE06, relaxed": -11.6}, "range_in_decades": 1.2}, "400 °C": {"prefactor_THz": 3.0, "log10_of_the_rate_per_second": {"r²SCAN": -6.6, "HSE06": -6.2, "DD-PBE0": -6.0, "HISS": -5.7, "HSE06, relaxed": -6.2}, "range_in_decades": 0.9}}}]}], "note_on_the_runs": "A run of rough relaxations has up to four, with the time of all and the steps of the longest.", "run_times": ["rough r²SCAN relaxations of a search, in our DFT code, 3 runs (158 atoms): 581 to 1,011 s each on 4 vCPUs (AMD EPYC).", "rough r²SCAN bands, with their saddles and descents, in our DFT code, 8 runs (158 atoms): 199 to 3,444 s each on 4 vCPUs (AMD EPYC, Intel Xeon).", "r²SCAN saddle search and single point, in our DFT code (158 atoms): 264 s on 8 vCPUs (AMD EPYC).", "single points in HSE06, DD-PBE0, HISS, with the search for lower states, in our DFT code, 2 runs (158 atoms): 673 to 789 s each on 16 vCPUs (AMD EPYC).", "HSE06 saddle search and single point, in our DFT code (158 atoms): 1,335 s on 16 vCPUs (Intel Xeon).", "r²SCAN relaxation and single point, in our DFT code (158 atoms): 204 s on 8 vCPUs (AMD EPYC).", "HSE06 relaxation and single point, in our DFT code (158 atoms): 381 s on 16 vCPUs (AMD EPYC).", "the whole cell's rough r²SCAN force constants, by finite differences, in our DFT code, 2 runs (158 atoms): 184 to 198 s each on one H100."]}